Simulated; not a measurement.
{"material": "Fm-3m ZrN(100) on Fm-3m PbSe(100)", "family": "metals on semiconductors and insulators", "design": {"substrate": "PbSe", "film": "ZrN", "fit": 1}, "method": "One abrupt interface between two stoichiometric slabs in vacuum, at 0 K, with the film strained to the substrate. Indices are on the axes of each space group's standard setting. Each crystal was relaxed beforehand in r²SCAN+rVV10 in VASP. The learned potential PET-MAD ranked its faces and endings, and with D3 chose the arrangement, and but for magnetic metals and some other magnets set the film's thinning and inner displacements and each slab's far face, which DFT holds as they are. r²SCAN+rVV10 in our DFT code (PAW, 480 eV, dipole correction) relaxed up to 6 Å on each side of the interface, and the same atoms of each slab alone, for up to three pairs of endings. The values are those of the pair with the highest work of separation less the cost of its two cuts, which is the potential's less what the bare slabs gain in DFT. Band edges are those of the unstrained bulk crystals in HSE06, plus any spin–orbit shift, lined up by the atoms' potentials in each slab's middle, and followed to the interface along any field there. The spin–orbit shifts of PbSe are HSE06's own, on that build. They're how far the whole zone's edges move, against the mean potential, when the coupling is turned on.", "check_against_measurements": {"summary": "The barriers were compared with published measurements on 249 pairs, whatever face was measured and with a pair's two barriers related by its measured gap, and were 0.45 eV off for electrons and 0.53 for holes (root mean square), with the largest misses on wide gaps. Their differences between two substrates under one metal beat predicting none, though for electrons only narrowly without the gaps of over 5 eV, but those between two metals on one substrate didn't: they were 0.44 eV off against 0.38, though 70% of those measured at 0.2 eV or more had the right sign. The works were compared with those of 62 pairs, mostly from liquid drops on ceramics or glass and then raised by 28% (the median by which the solid metals' calculated surface energies exceed their liquids' measured surface tensions), and were 0.76 J/m² too high on average, most of all on nitrides, SiC and diamond, and their differences were worse than predicting none (1.04 against 0.54 J/m²). The dipole is unchecked. Where two metals' barriers were calculated to differ by 0.65 eV or more, the measured difference was typically a third of that, so a ranking of metals is the calculation's, and may not hold in real contacts. The 25 electron barriers that were calculated at 0.6 eV or less, with 1.5 eV or more for holes, were 0.5 eV too low on average. About a fifth of the library was added after this comparison: most of its magnets, ordered alloys and semimetals, every crystal of over 24 atoms, and those with Pr, Nd or a noble gas. Eleven electron barriers with those metals, seven of them Cr's, were then 0.77 eV off, or 0.43 without Cr on BN, which was 2.2 eV too low. Three more were stopped unfinished.", "properties": {"electron barrier": {"bar": "missed, with an error in a change of substrate of 0.63 eV, against a bar of 0.40 and 1.31 for predicting no change", "least_change_taken_as_resolved": "0.65 eV"}, "hole barrier": {"bar": "missed, with an error in a change of substrate of 0.80 eV, against a bar of 0.40 and 1.71 for predicting no change", "least_change_taken_as_resolved": "0.8 eV"}}, "failed": {"a barrier's change between two metals on one substrate": "an error of 0.44 eV, against a bar of 0.40 and 0.38 for predicting no change", "work of separation": "an error in a change of 1.04 J/m², against a bar of 0.45 and 0.54 for predicting no change"}}, "known_limit": "Against measurements of liquid metals on crystals with a gap, this method's works of separation did worse than predicting no change. They are those of ideal, clean faces, and can be many times the measured ones, above all on diamond, SiC and nitrides. Our DFT code often warns that a k-mesh, which is shifted off Γ, lacks the crystal's symmetry. For 107 bulk crystals with that warning, the HSE06 gaps were within 0.1 eV of VASP's. Its effect on the slabs is untested.", "warnings": ["Nothing tests how far the two crystals would react in time, or whether this interface could be grown. Other faces, endings or oxygen contents can give very different values."], "caution": "Some of these results are doubtful; see the notes after them.", "substrate": {"formula": "PbSe", "space_group": "Fm-3m", "lattice_lengths_A": [6.145, 6.145, 6.145], "face": "(100)", "cells_in_the_ending": 1, "outer_planes_before_relaxing": "PbSe, PbSe at 3.1 Å", "on_the_relaxed_bare_face": "each element's outermost atom lies at a depth of 0.0 Å for Se and 0.1 Å for Pb", "hse06_gap_eV": 0.15, "r2scan_rvv10_gap_without_spin_orbit_coupling_eV": 0.57, "spin_orbit_coupling_included": true, "bare_ionisation_energy_eV": 4.52, "bare_electron_affinity_eV": 4.37}, "film": {"formula": "ZrN", "space_group": "Fm-3m", "lattice_lengths_A": [4.58, 4.58, 4.58], "face": "(100)", "cells_in_the_ending": 1, "outer_planes_before_relaxing": "ZrN, ZrN at 2.3 Å", "on_the_relaxed_bare_face": "each element's outermost atom lies at a depth of 0.0 Å for N and 0.2 Å for Zr", "note": "The lattice lengths are the unstrained crystal's, and the bare levels the strained film's.", "bare_work_function_eV": 2.15}, "fit": "9 cells of ZrN(100) on 5 of PbSe(100), with [01-1] along [01-3], in 94.4 Å² and 188 atoms; the film is strained by +0.0% and +0.0% in the plane and +0.2% along its normal", "values": {"electron_barrier_eV": null, "hole_barrier_eV": null, "work_of_separation_J_per_m2": 0.96, "shortest_distance_across_A": 2.85, "interface_dipole_eV": null}, "standard_errors": {"electron_barrier_eV": null, "hole_barrier_eV": null, "interface_dipole_eV": null}, "definitions": {"electron_barrier_eV": "The substrate's conduction edge less the Fermi level.", "hole_barrier_eV": "The Fermi level less the substrate's valence edge.", "work_of_separation_J_per_m2": "The energy to part the interface into two relaxed slabs, with the film still strained.", "shortest_distance_across_A": "The shortest distance between an atom of the substrate and one of the film.", "interface_dipole_eV": "How far joining raises the film's levels against the substrate's, from where a common vacuum level puts them.", "standard_errors": "Rough allowances for tied endings, a field in a slab, charge in r²SCAN's bands or a semimetal's gap on the k-mesh. They aren't statistical, and leave out the method's own error."}, "search": ["the learned potential PET-MAD, with D3's dispersion, relaxed 32 placings, and has a work of separation of 0.92 J/m² for this one", "PbSe ends, before relaxing and in one cell of its face, in PbSe, PbSe at 3.1 Å", "ZrN ends, before relaxing and in one cell of its face, in ZrN, ZrN at 2.3 Å"], "other_endings": [], "bonding": "shortest distance across 2.85 Å (Zr–Se, the film's atom first); contacts within 1.17 times their covalent radii and 0.7 Å of both atoms' shortest: Zr–Se 5.3 per nm² at 2.85–3.03 Å, Zr–Pb 4.2 per nm² at 3.30–3.31 Å", "structure": {"cell_A": [[4.345, 8.69, 0.0], [-8.69, 4.345, 0.0], [0.0, 0.0, 50.4]], "symbols": "Pb Se Pb Se Pb Se Pb Se Pb Se Pb Se Pb Se Pb Se Pb Se Pb Se Pb Se Pb Se Pb Se Pb Se Pb Se Pb Se Pb Se Pb Se Pb Se Pb Se Pb Se Pb Se Pb Se Pb Se Pb Se Pb Se Pb Se Pb Se Pb Se Pb Se Pb Se Pb Se Pb Se Pb Se Pb Se Pb Se Pb Se Pb Se Pb Se Pb Se Zr N Zr N Zr N Zr N Zr N Zr N Zr N Zr N Zr N Zr N Zr N Zr N Zr N Zr N Zr N Zr N Zr N Zr N Zr N Zr N Zr N Zr N Zr N Zr N Zr N Zr N Zr N Zr N Zr N Zr N Zr N Zr N Zr N Zr N Zr N Zr N Zr N Zr N Zr N Zr N Zr N Zr N Zr N Zr N Zr N Zr N Zr N Zr N Zr N Zr N Zr N Zr N Zr N Zr N", "substrate_atoms": 80, "positions_from_the_learned_potential_A": [[-2.18, 6.52, 7.23], [-4.35, 4.34, 7.21], [-4.35, 4.34, 10.11], [-2.18, 6.51, 10.11], [-2.17, 6.52, 13.32], [-4.35, 4.35, 13.32], [-4.35, 4.35, 16.39], [-2.17, 6.52, 16.39], [-2.17, 6.52, 19.46], [-4.35, 4.35, 19.46], [-4.35, 4.35, 22.53], [-2.17, 6.52, 22.53], [-2.12, 6.52, 25.61], [-4.37, 4.36, 25.71], [-4.33, 4.35, 28.6], [-1.98, 6.57, 28.68], [-2.18, 10.86, 7.23], [-4.35, 8.68, 7.21], [-4.35, 8.69, 10.11], [-2.18, 10.86, 10.11], [-2.17, 10.86, 13.32], [-4.35, 8.69, 13.32], [-4.35, 8.69, 16.39], [-2.17, 10.86, 16.39], [-2.17, 10.86, 19.46], [-4.35, 8.69, 19.46], [-4.35, 8.69, 22.53], [-2.17, 10.86, 22.53], [-2.18, 10.85, 25.55], [-4.32, 8.64, 25.71], [-4.34, 8.68, 28.61], [-2.18, 10.83, 28.69], [-6.52, 6.52, 7.23], [-4.35, 13.03, 7.21], [4.34, 8.69, 10.11], [-6.52, 6.51, 10.11], [-6.52, 6.52, 13.32], [0.0, 0.0, 13.32], [0.0, 0.0, 16.39], [-6.52, 6.52, 16.39], [-6.52, 6.52, 19.46], [0.0, 0.0, 19.46], [0.0, 0.0, 22.53], [-6.52, 6.52, 22.53], [-6.58, 6.49, 25.61], [4.31, 8.65, 25.71], [-4.34, 13.01, 28.6], [-6.76, 6.42, 28.7], [2.17, 6.52, 7.23], [-0.0, 4.34, 7.21], [-0.0, 4.34, 10.11], [2.17, 6.51, 10.11], [2.17, 6.52, 13.32], [0.0, 4.35, 13.32], [0.0, 4.35, 16.39], [2.17, 6.52, 16.39], [2.17, 6.52, 19.46], [0.0, 4.35, 19.46], [0.0, 4.35, 22.53], [2.17, 6.52, 22.53], [2.18, 6.44, 25.61], [-0.0, 4.33, 25.56], [-0.02, 4.32, 28.53], [2.23, 6.27, 28.68], [-2.18, 2.17, 7.23], [-0.0, 8.68, 7.21], [-0.0, 8.69, 10.11], [-2.18, 2.17, 10.11], [-2.17, 2.17, 13.32], [0.0, 8.69, 13.32], [0.0, 8.69, 16.39], [-2.17, 2.17, 16.39], [-2.17, 2.17, 19.46], [0.0, 8.69, 19.46], [0.0, 8.69, 22.53], [-2.17, 2.17, 22.53], [-2.19, 2.22, 25.61], [0.04, 8.69, 25.71], [0.02, 8.65, 28.6], [-2.27, 2.37, 28.69], [-4.35, 2.86, 42.99], [-5.08, 5.03, 43.19], [-2.18, 10.82, 40.8], [-4.35, 2.86, 40.84], [-4.35, 2.86, 38.53], [0.72, 9.38, 38.53], [-2.18, 10.82, 36.23], [-4.35, 2.86, 36.23], [-4.36, 2.85, 33.95], [-2.18, 10.82, 33.88], [-2.18, 10.83, 31.61], [-4.35, 2.85, 31.65], [-2.9, 5.76, 42.99], [-3.63, 7.93, 43.19], [-5.08, 5.03, 40.8], [-2.9, 5.75, 40.84], [-2.9, 5.76, 38.53], [-2.18, 3.58, 38.53], [-5.08, 5.03, 36.23], [-2.9, 5.76, 36.23], [-2.9, 5.74, 33.96], [-5.08, 5.03, 33.91], [-5.08, 5.04, 31.76], [-2.93, 5.74, 31.69], [-1.46, 8.65, 42.99], [-2.18, 10.82, 43.19], [-3.63, 7.93, 40.8], [-1.46, 8.65, 40.84], [-1.46, 8.65, 38.53], [-0.73, 6.48, 38.53], [-3.63, 7.93, 36.23], [-1.46, 8.65, 36.23], [-1.46, 8.66, 33.95], [-3.63, 7.92, 33.91], [-3.63, 7.91, 31.76], [-1.46, 8.65, 31.65], [-1.46, 1.41, 42.99], [-2.18, 3.58, 43.19], [0.71, 9.38, 40.8], [-1.46, 1.41, 40.84], [-1.46, 1.41, 38.53], [3.61, 7.93, 38.53], [0.72, 9.38, 36.23], [-1.46, 1.41, 36.23], [-1.44, 1.42, 33.96], [0.72, 9.37, 33.91], [0.73, 9.38, 31.76], [-1.44, 1.39, 31.69], [-0.01, 4.31, 42.99], [-0.73, 6.48, 43.19], [-2.18, 3.58, 40.8], [-0.01, 4.31, 40.84], [-0.01, 4.31, 38.53], [0.72, 2.13, 38.53], [-2.18, 3.58, 36.23], [-0.01, 4.31, 36.23], [-0.01, 4.31, 33.92], [-2.18, 3.57, 33.88], [-2.19, 3.53, 31.67], [-0.01, 4.31, 31.54], [1.44, 7.2, 42.99], [0.72, 9.38, 43.19], [-0.73, 6.48, 40.8], [1.44, 7.2, 40.84], [1.44, 7.2, 38.53], [2.16, 5.03, 38.53], [-0.73, 6.48, 36.23], [1.44, 7.2, 36.23], [1.42, 7.19, 33.96], [-0.74, 6.48, 33.88], [-0.79, 6.48, 31.67], [1.42, 7.22, 31.69], [-7.25, 4.31, 42.99], [0.72, 2.13, 43.19], [3.61, 7.93, 40.8], [-7.25, 4.31, 40.84], [-7.25, 4.31, 38.53], [-2.18, 10.82, 38.53], [3.61, 7.93, 36.23], [-7.25, 4.31, 36.23], [-7.25, 4.3, 33.95], [3.61, 7.93, 33.91], [3.6, 7.93, 31.76], [-7.24, 4.31, 31.64], [-5.8, 7.2, 42.99], [2.17, 5.03, 43.19], [0.71, 2.13, 40.8], [-5.8, 7.2, 40.84], [-5.8, 7.2, 38.53], [-5.08, 5.03, 38.53], [0.72, 2.13, 36.23], [-5.8, 7.2, 36.23], [-5.82, 7.22, 33.96], [0.72, 2.13, 33.88], [0.77, 2.13, 31.66], [-5.78, 7.22, 31.69], [-4.35, 10.1, 42.99], [3.61, 7.93, 43.19], [2.16, 5.03, 40.8], [-4.35, 10.1, 40.84], [-4.35, 10.1, 38.53], [-3.63, 7.93, 38.53], [2.16, 5.03, 36.23], [-4.35, 10.1, 36.23], [-4.35, 10.1, 33.95], [2.16, 5.04, 33.88], [2.17, 5.08, 31.66], [-4.36, 10.11, 31.64]], "relaxed_positions_A": [[-2.18, 6.52, 7.23], [-4.35, 4.34, 7.21], [-4.35, 4.34, 10.11], [-2.18, 6.51, 10.11], [-2.17, 6.52, 13.32], [-4.35, 4.35, 13.32], [-4.35, 4.35, 16.39], [-2.17, 6.52, 16.39], [-2.17, 6.52, 19.46], [-4.35, 4.35, 19.46], [-4.35, 4.35, 22.53], [-2.17, 6.52, 22.53], [-2.15, 6.54, 25.55], [-4.34, 4.35, 25.57], [-4.33, 4.35, 28.6], [-1.95, 6.59, 28.86], [-2.18, 10.86, 7.23], [-4.35, 8.68, 7.21], [-4.35, 8.69, 10.11], [-2.18, 10.86, 10.11], [-2.17, 10.86, 13.32], [-4.35, 8.69, 13.32], [-4.35, 8.69, 16.39], [-2.17, 10.86, 16.39], [-2.17, 10.86, 19.46], [-4.35, 8.69, 19.46], [-4.35, 8.69, 22.53], [-2.17, 10.86, 22.53], [-2.17, 10.86, 25.5], [-4.34, 8.67, 25.57], [-4.35, 8.65, 28.59], [-2.17, 10.83, 28.77], [-6.52, 6.52, 7.23], [-4.35, 13.03, 7.21], [4.34, 8.69, 10.11], [-6.52, 6.51, 10.11], [-6.52, 6.52, 13.32], [0.0, 0.0, 13.32], [0.0, 0.0, 16.39], [-6.52, 6.52, 16.39], [-6.52, 6.52, 19.46], [0.0, 0.0, 19.46], [0.0, 0.0, 22.53], [-6.52, 6.52, 22.53], [-6.54, 6.48, 25.55], [4.33, 8.69, 25.57], [-4.37, 13.01, 28.59], [-6.76, 6.4, 28.85], [2.17, 6.52, 7.23], [-0.0, 4.34, 7.21], [-0.0, 4.34, 10.11], [2.17, 6.51, 10.11], [2.17, 6.52, 13.32], [0.0, 4.35, 13.32], [0.0, 4.35, 16.39], [2.17, 6.52, 16.39], [2.17, 6.52, 19.46], [0.0, 4.35, 19.46], [0.0, 4.35, 22.53], [2.17, 6.52, 22.53], [2.2, 6.49, 25.55], [0.0, 4.34, 25.55], [-0.0, 4.32, 28.47], [2.26, 6.26, 28.86], [-2.18, 2.17, 7.23], [-0.0, 8.68, 7.21], [-0.0, 8.69, 10.11], [-2.18, 2.17, 10.11], [-2.17, 2.17, 13.32], [0.0, 8.69, 13.32], [0.0, 8.69, 16.39], [-2.17, 2.17, 16.39], [-2.17, 2.17, 19.46], [0.0, 8.69, 19.46], [0.0, 8.69, 22.53], [-2.17, 2.17, 22.53], [-2.2, 2.19, 25.55], [0.01, 8.69, 25.57], [0.03, 8.65, 28.6], [-2.27, 2.38, 28.85], [-4.35, 2.86, 43.0], [-5.08, 5.03, 43.2], [-2.18, 10.83, 40.81], [-4.35, 2.86, 40.85], [-4.35, 2.86, 38.54], [0.72, 9.38, 38.54], [-2.18, 10.83, 36.24], [-4.35, 2.86, 36.24], [-4.36, 2.86, 33.98], [-2.18, 10.83, 33.89], [-2.18, 10.83, 31.62], [-4.36, 2.83, 31.72], [-2.91, 5.76, 43.0], [-3.63, 7.93, 43.2], [-5.08, 5.03, 40.81], [-2.9, 5.76, 40.85], [-2.91, 5.76, 38.54], [-2.18, 3.58, 38.54], [-5.08, 5.03, 36.24], [-2.91, 5.76, 36.24], [-2.89, 5.74, 33.99], [-5.07, 5.04, 33.9], [-5.09, 5.05, 31.73], [-2.92, 5.75, 31.76], [-1.46, 8.65, 43.0], [-2.18, 10.83, 43.2], [-3.63, 7.93, 40.81], [-1.46, 8.65, 40.85], [-1.46, 8.65, 38.54], [-0.73, 6.48, 38.54], [-3.63, 7.93, 36.24], [-1.46, 8.65, 36.24], [-1.45, 8.66, 33.98], [-3.63, 7.92, 33.9], [-3.62, 7.91, 31.73], [-1.48, 8.66, 31.72], [-1.46, 1.41, 43.0], [-2.18, 3.58, 43.2], [0.71, 9.38, 40.81], [-1.46, 1.41, 40.85], [-1.46, 1.41, 38.54], [3.61, 7.93, 38.54], [0.72, 9.38, 36.24], [-1.46, 1.41, 36.24], [-1.44, 1.42, 33.99], [0.72, 9.37, 33.9], [0.73, 9.39, 31.73], [-1.45, 1.4, 31.76], [-0.01, 4.31, 43.0], [-0.73, 6.48, 43.2], [-2.18, 3.58, 40.81], [-0.01, 4.31, 40.85], [-0.01, 4.31, 38.54], [0.72, 2.14, 38.54], [-2.18, 3.58, 36.24], [-0.01, 4.31, 36.24], [-0.01, 4.31, 33.97], [-2.18, 3.58, 33.87], [-2.2, 3.54, 31.65], [-0.01, 4.31, 31.6], [1.44, 7.21, 43.0], [0.72, 9.38, 43.2], [-0.73, 6.48, 40.81], [1.44, 7.2, 40.85], [1.44, 7.21, 38.54], [2.16, 5.03, 38.54], [-0.73, 6.48, 36.24], [1.44, 7.21, 36.24], [1.42, 7.19, 33.99], [-0.74, 6.48, 33.87], [-0.77, 6.5, 31.65], [1.43, 7.22, 31.76], [-7.25, 4.31, 43.0], [0.72, 2.14, 43.2], [3.61, 7.93, 40.81], [-7.25, 4.31, 40.85], [-7.25, 4.31, 38.54], [-2.18, 10.83, 38.54], [3.61, 7.93, 36.24], [-7.25, 4.31, 36.24], [-7.25, 4.3, 33.98], [3.61, 7.93, 33.9], [3.59, 7.92, 31.73], [-7.22, 4.3, 31.72], [-5.8, 7.21, 43.0], [2.17, 5.03, 43.2], [0.71, 2.14, 40.81], [-5.8, 7.2, 40.85], [-5.8, 7.21, 38.54], [-5.08, 5.03, 38.54], [0.72, 2.14, 36.24], [-5.8, 7.21, 36.24], [-5.81, 7.22, 33.99], [0.72, 2.14, 33.87], [0.76, 2.12, 31.65], [-5.79, 7.22, 31.76], [-4.35, 10.1, 43.0], [3.61, 7.93, 43.2], [2.16, 5.03, 40.81], [-4.35, 10.1, 40.85], [-4.35, 10.1, 38.54], [-3.63, 7.93, 38.54], [2.16, 5.03, 36.24], [-4.35, 10.1, 36.24], [-4.35, 10.1, 33.98], [2.16, 5.04, 33.87], [2.18, 5.07, 31.65], [-4.35, 10.13, 31.72]], "largest_force_eV_per_A": 0.053}, "notes_on_the_results": {"warnings": ["Spin–orbit coupling may close or invert PbSe's gap, so its edges may be out by a few tenths of an eV.", "The Fermi level has reached r²SCAN's own conduction band, whose carriers hold it back, so the barriers are less sure. The edges are read just behind the relaxed atoms.", "The comparison with measurements had no search of the whole zone, and took every spin–orbit shift from r²SCAN, so it doesn't test how the edges of PbSe are found here."], "why_null": "Values of electron_barrier_eV, hole_barrier_eV and interface_dipole_eV that aren't known to be sound are left out."}, "run_times": ["structure search with the learned potential PET-MAD and D3 (188 atoms): 219 s on 16 vCPUs (AMD EPYC).", "r²SCAN+rVV10 potentials and edges of a bulk crystal in our DFT code (2 atoms): 4 s on 16 vCPUs (AMD EPYC).", "HSE06 band edges of a bulk crystal in our DFT code (2 atoms): 6 s on 16 vCPUs (AMD EPYC).", "r²SCAN+rVV10 relaxation of a slab in our DFT code, 3 runs (80 to 188 atoms): 41 to 579 s each on 16 vCPUs (AMD EPYC).", "r²SCAN+rVV10 single point of a slab in our DFT code (188 atoms): 238 s on 60 vCPUs (Intel Xeon).", "r²SCAN+rVV10 single point of a slab in our DFT code, 2 runs (80 to 108 atoms): 70 to 121 s each on 16 vCPUs (AMD EPYC).", "HSE06 band edges of PbSe, at listed points and over the zone, in our DFT code (2 atoms): 9 s on 16 vCPUs (Intel Xeon).", "HSE06 band edges of PbSe over the zone, without and with spin–orbit coupling, each started from r²SCAN, in our DFT code (2 atoms): 41 s on 16 vCPUs (Intel Xeon)."]}